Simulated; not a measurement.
{"series": "Ordered monolayers: R = benzyl; bare Rh(111); 3.22 molecules per nm²", "what_changes": "the head", "about": "These values are gathered from the members' own records, and the series may have further members that aren't given here. A pair of members is compared in the methods that have both. The methods disagree on it if two put it in opposite orders, each by more than any stated margin, and it's otherwise too close to tell if one is within that margin. Signs are counted likewise. A percentage is null where the mean size is within the margin. Agreement between methods doesn't show that they're right.", "quantities": [{"quantity": "the energy of the equation, per molecule, in eV", "methods_and_checks": ["Plane-wave PAW DFT in VASP 6.6.1, at 0 K with no vibrations. rev-vdW-DF2 relaxed the structures, and r²SCAN+rVV10, optB88-vdW and BEEF-vdW are single points on those. These calculations missed our marks against measured monolayers, as their changes of work function are off by 69 to 87%, mostly too negative, and their energies are unchecked. A second, harder search of 55 random layers found a packing over 0.1 eV lower for 3 of them, by up to 0.3 eV (16%). It moved their changes of work function, which depend strongly on the packing, by about 0.14 eV (12%) on average, and by up to 1.6 eV."], "members": [{"member": "R–COOH → RCOO* + ½ H₂", "note": "A ring has leant over, and binds the metal through its own carbons, so its values are unlike an upright layer's, which in BEEF-vdW is often the lower.", "rev-vdW-DF2": -1.95, "r²SCAN+rVV10": -2.27, "optB88-vdW": -2.02, "BEEF-vdW": -1.0}, {"member": "R–PO(OH)₂ → RPO₃H* + ½ H₂", "note": "A ring has leant over, and binds the metal through its own carbons, so its values are unlike an upright layer's, which in BEEF-vdW is often the lower.", "rev-vdW-DF2": -2.05, "r²SCAN+rVV10": -2.46, "optB88-vdW": -2.14, "BEEF-vdW": -0.85}, {"member": "R–SH → RS* + ½ H₂", "note": "A ring has leant over, and binds the metal through its own carbons, so its values are unlike an upright layer's, which in BEEF-vdW is often the lower.", "rev-vdW-DF2": -2.83, "r²SCAN+rVV10": -3.16, "optB88-vdW": -2.71, "BEEF-vdW": -1.82}], "agreement": {"margin": 0.1, "all methods": {"on_each_member's_sign": {"agree": 3, "disagree": 0}, "on_each_pair's_order": {"agree": 2, "disagree": 1}}, "r²SCAN+rVV10 against rev-vdW-DF2": {"on_each_member's_sign": {"agree": 3, "disagree": 0}, "on_each_pair's_order": {"agree": 2, "disagree": 0, "too_close_to_tell": 1}, "mean_difference": -0.353, "mean_absolute_difference_as_percent_of_the_mean_size": 15.5, "mean_absolute_difference_in_changes_between_members_as_percent_of_their_mean_size": 10.2}, "optB88-vdW against rev-vdW-DF2": {"on_each_member's_sign": {"agree": 3, "disagree": 0}, "on_each_pair's_order": {"agree": 2, "disagree": 0, "too_close_to_tell": 1}, "mean_difference": -0.0133, "mean_absolute_difference_as_percent_of_the_mean_size": 4.1, "mean_absolute_difference_in_changes_between_members_as_percent_of_their_mean_size": 23.9}, "BEEF-vdW against rev-vdW-DF2": {"on_each_member's_sign": {"agree": 3, "disagree": 0}, "on_each_pair's_order": {"agree": 2, "disagree": 0, "too_close_to_tell": 1}, "mean_difference": 1.05, "mean_absolute_difference_as_percent_of_the_mean_size": 46.3, "mean_absolute_difference_in_changes_between_members_as_percent_of_their_mean_size": 28.4}}}, {"quantity": "the change of work function, in eV", "methods_and_checks": ["Plane-wave PAW DFT in VASP 6.6.1, at 0 K with no vibrations. rev-vdW-DF2 relaxed the structures, and r²SCAN+rVV10, optB88-vdW and BEEF-vdW are single points on those. These calculations missed our marks against measured monolayers, as their changes of work function are off by 69 to 87%, mostly too negative, and their energies are unchecked. A second, harder search of 55 random layers found a packing over 0.1 eV lower for 3 of them, by up to 0.3 eV (16%). It moved their changes of work function, which depend strongly on the packing, by about 0.14 eV (12%) on average, and by up to 1.6 eV."], "members": [{"member": "R–COOH → RCOO* + ½ H₂", "note": "A ring has leant over, and binds the metal through its own carbons, so its values are unlike an upright layer's, which in BEEF-vdW is often the lower.", "rev-vdW-DF2": -0.44, "r²SCAN+rVV10": -0.33, "optB88-vdW": -0.42, "BEEF-vdW": -0.23}, {"member": "R–PO(OH)₂ → RPO₃H* + ½ H₂", "note": "A ring has leant over, and binds the metal through its own carbons, so its values are unlike an upright layer's, which in BEEF-vdW is often the lower.", "rev-vdW-DF2": -1.27, "r²SCAN+rVV10": -1.18, "optB88-vdW": -1.23, "BEEF-vdW": -1.07}, {"member": "R–SH → RS* + ½ H₂", "note": "A ring has leant over, and binds the metal through its own carbons, so its values are unlike an upright layer's, which in BEEF-vdW is often the lower.", "rev-vdW-DF2": -1.99, "r²SCAN+rVV10": -1.96, "optB88-vdW": -1.95, "BEEF-vdW": -1.79}], "agreement": {"margin": 0.3, "all methods": {"on_each_member's_sign": {"agree": 2, "disagree": 0, "too_close_to_tell": 1}, "on_each_pair's_order": {"agree": 3, "disagree": 0}}, "r²SCAN+rVV10 against rev-vdW-DF2": {"on_each_member's_sign": {"agree": 3, "disagree": 0}, "on_each_pair's_order": {"agree": 3, "disagree": 0}, "mean_difference": 0.0767, "mean_absolute_difference_as_percent_of_the_mean_size": 6.2, "mean_absolute_difference_in_changes_between_members_as_percent_of_their_mean_size": 5.2}, "optB88-vdW against rev-vdW-DF2": {"on_each_member's_sign": {"agree": 3, "disagree": 0}, "on_each_pair's_order": {"agree": 3, "disagree": 0}, "mean_difference": 0.0333, "mean_absolute_difference_as_percent_of_the_mean_size": 2.7, "mean_absolute_difference_in_changes_between_members_as_percent_of_their_mean_size": 1.3}, "BEEF-vdW against rev-vdW-DF2": {"on_each_member's_sign": {"agree": 2, "disagree": 0, "too_close_to_tell": 1}, "on_each_pair's_order": {"agree": 3, "disagree": 0}, "mean_difference": 0.203, "mean_absolute_difference_as_percent_of_the_mean_size": 16.5, "mean_absolute_difference_in_changes_between_members_as_percent_of_their_mean_size": 0.6}}}]}